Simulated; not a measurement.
{"series": "Wet etching by OH⁻, with 3 further water molecules: SiR with three bridges to the cage Si₄O₆", "what_changes": "the group R on the centre", "about": "These values are gathered from the members' own records, and the series may have further members that aren't given here. A pair of members is compared in the methods that have both. The methods disagree on it if two put it in opposite orders, each by more than any stated margin, and it's otherwise too close to tell if one is within that margin. Signs are counted likewise. A percentage is null where the mean size is within the margin. Agreement between methods doesn't show that they're right.", "quantities": [{"quantity": "the free-energy barrier at 25 °C, in kJ/mol, as the largest rise from the separate reactants, their complex or an intermediate", "methods_and_checks": ["Each cluster is a free molecule, whose name gives the bond that breaks after a dash, or as atoms 1 and 2 of its SMILES, and one step's rate isn't a film's etch rate. The functionals' values are def2-TZVPD single points by PySCF 2.15.1, in SMD water unless another continuum is named, on B3LYP-D4's structures, which a learned potential proposed, and with B3LYP-D4's vibrations. Any CCSD(T) is Psi4 1.11's DLPNO, with MP2's correction to the basis limit and ωB97M-V's solvation. The separate reactants are the cluster alone, and the etchant with its waters, each at 1 mol/L but for water, which is pure. Every method's barrier is along the path whose top is the lowest found by ωB97M-V, though it may start from a minimum beside that path, and every method's highest free energy is on that same path, which needn't be the lowest by the other methods. These calculations missed their check against measurements. ωB97M-V's barriers are 13 kJ/mol (17%) off on average for molecules in water, and order 49 of 53 clearly different pairs rightly, but its differences are about as far off as the measured ones are large. Against films' etch rates it's 27 kJ/mol (30%) off for Si, Ge and their compounds, and 44 (54%) too low for metals' oxides. It orders only 24 of 35 clear pairs of films rightly, and wrongly makes nitride faster than silica in dilute HF, and Ge slower than Si in H₂O₂.", "Water's own path also runs in such a bath, so a barrier above water's doesn't mean that this etchant slows the step."], "members": [{"member": "Si(OH)–O at a corner of the cage Si₄O₆, whose other corners bear H", "note": "Associative.", "ωB97M-V": 64.9, "PBE0-D3(BJ)": 64.5, "r²SCAN-D4": 60.2, "LC-ωPBE-D3(BJ)": 63.3, "ωB97M-V in C-PCM": 62.4}, {"member": "SiF–O at a corner of the cage Si₄O₆, whose other corners bear H", "note": "Associative.", "ωB97M-V": 38.7, "PBE0-D3(BJ)": 40.8, "r²SCAN-D4": 36.6, "LC-ωPBE-D3(BJ)": 42.6, "ωB97M-V in C-PCM": 41.2}, {"member": "SiH–O at a corner of the cage Si₄O₆, whose other corners bear H", "note": "Associative. Its record lists a doubt.", "ωB97M-V": 43.5, "PBE0-D3(BJ)": 44.9, "r²SCAN-D4": 40.2, "LC-ωPBE-D3(BJ)": 47.1, "ωB97M-V in C-PCM": 48.6}, {"member": "Si(CH₃)–O at a corner of the cage Si₄O₆, whose other corners bear H", "note": "Associative.", "ωB97M-V": 51.5, "PBE0-D3(BJ)": 55.3, "r²SCAN-D4": 47.9, "LC-ωPBE-D3(BJ)": 57.4, "ωB97M-V in C-PCM": 53.2}], "agreement": {"margin": 4.0, "all methods": {"on_each_member's_sign": {"agree": 4, "disagree": 0}, "on_each_pair's_order": {"agree": 5, "disagree": 0, "too_close_to_tell": 1}}, "PBE0-D3(BJ) against ωB97M-V": {"on_each_member's_sign": {"agree": 4, "disagree": 0}, "on_each_pair's_order": {"agree": 6, "disagree": 0}, "mean_difference": 1.72, "mean_absolute_difference_as_percent_of_the_mean_size": 3.9, "mean_absolute_difference_in_changes_between_members_as_percent_of_their_mean_size": 15.4}, "r²SCAN-D4 against ωB97M-V": {"on_each_member's_sign": {"agree": 4, "disagree": 0}, "on_each_pair's_order": {"agree": 5, "disagree": 0, "too_close_to_tell": 1}, "mean_difference": -3.43, "mean_absolute_difference_as_percent_of_the_mean_size": 6.9, "mean_absolute_difference_in_changes_between_members_as_percent_of_their_mean_size": 9.4}, "LC-ωPBE-D3(BJ) against ωB97M-V": {"on_each_member's_sign": {"agree": 4, "disagree": 0}, "on_each_pair's_order": {"agree": 6, "disagree": 0}, "mean_difference": 2.95, "mean_absolute_difference_as_percent_of_the_mean_size": 7.6, "mean_absolute_difference_in_changes_between_members_as_percent_of_their_mean_size": 26.3}, "ωB97M-V in C-PCM against ωB97M-V": {"on_each_member's_sign": {"agree": 4, "disagree": 0}, "on_each_pair's_order": {"agree": 6, "disagree": 0}, "mean_difference": 1.7, "mean_absolute_difference_as_percent_of_the_mean_size": 5.9, "mean_absolute_difference_in_changes_between_members_as_percent_of_their_mean_size": 27.3}}}, {"quantity": "the path's highest free energy above the separate reactants at 25 °C, in kJ/mol", "methods_and_checks": ["Each cluster is a free molecule, whose name gives the bond that breaks after a dash, or as atoms 1 and 2 of its SMILES, and one step's rate isn't a film's etch rate. The functionals' values are def2-TZVPD single points by PySCF 2.15.1, in SMD water unless another continuum is named, on B3LYP-D4's structures, which a learned potential proposed, and with B3LYP-D4's vibrations. Any CCSD(T) is Psi4 1.11's DLPNO, with MP2's correction to the basis limit and ωB97M-V's solvation. The separate reactants are the cluster alone, and the etchant with its waters, each at 1 mol/L but for water, which is pure. Every method's barrier is along the path whose top is the lowest found by ωB97M-V, though it may start from a minimum beside that path, and every method's highest free energy is on that same path, which needn't be the lowest by the other methods. These calculations missed their check against measurements. ωB97M-V's barriers are 13 kJ/mol (17%) off on average for molecules in water, and order 49 of 53 clearly different pairs rightly, but its differences are about as far off as the measured ones are large. Against films' etch rates it's 27 kJ/mol (30%) off for Si, Ge and their compounds, and 44 (54%) too low for metals' oxides. It orders only 24 of 35 clear pairs of films rightly, and wrongly makes nitride faster than silica in dilute HF, and Ge slower than Si in H₂O₂.", "Water's own path also runs in such a bath, so a barrier above water's doesn't mean that this etchant slows the step."], "members": [{"member": "Si(OH)–O at a corner of the cage Si₄O₆, whose other corners bear H", "ωB97M-V": 29.0, "PBE0-D3(BJ)": 29.6, "r²SCAN-D4": 23.0, "LC-ωPBE-D3(BJ)": 33.2, "ωB97M-V in C-PCM": 24.7}, {"member": "SiF–O at a corner of the cage Si₄O₆, whose other corners bear H", "ωB97M-V": 38.7, "PBE0-D3(BJ)": 40.8, "r²SCAN-D4": 36.6, "LC-ωPBE-D3(BJ)": 42.6, "ωB97M-V in C-PCM": 41.2}, {"member": "SiH–O at a corner of the cage Si₄O₆, whose other corners bear H", "ωB97M-V": 43.5, "PBE0-D3(BJ)": 44.9, "r²SCAN-D4": 40.2, "LC-ωPBE-D3(BJ)": 47.1, "ωB97M-V in C-PCM": 48.6}, {"member": "Si(CH₃)–O at a corner of the cage Si₄O₆, whose other corners bear H", "ωB97M-V": 51.5, "PBE0-D3(BJ)": 55.3, "r²SCAN-D4": 47.9, "LC-ωPBE-D3(BJ)": 57.4, "ωB97M-V in C-PCM": 53.2}], "agreement": {"margin": 4.0, "all methods": {"on_each_member's_sign": {"agree": 4, "disagree": 0}, "on_each_pair's_order": {"agree": 5, "disagree": 0, "too_close_to_tell": 1}}, "PBE0-D3(BJ) against ωB97M-V": {"on_each_member's_sign": {"agree": 4, "disagree": 0}, "on_each_pair's_order": {"agree": 6, "disagree": 0}, "mean_difference": 1.97, "mean_absolute_difference_as_percent_of_the_mean_size": 4.9, "mean_absolute_difference_in_changes_between_members_as_percent_of_their_mean_size": 14.2}, "r²SCAN-D4 against ωB97M-V": {"on_each_member's_sign": {"agree": 4, "disagree": 0}, "on_each_pair's_order": {"agree": 5, "disagree": 0, "too_close_to_tell": 1}, "mean_difference": -3.75, "mean_absolute_difference_as_percent_of_the_mean_size": 9.2, "mean_absolute_difference_in_changes_between_members_as_percent_of_their_mean_size": 16.6}, "LC-ωPBE-D3(BJ) against ωB97M-V": {"on_each_member's_sign": {"agree": 4, "disagree": 0}, "on_each_pair's_order": {"agree": 6, "disagree": 0}, "mean_difference": 4.4, "mean_absolute_difference_as_percent_of_the_mean_size": 10.8, "mean_absolute_difference_in_changes_between_members_as_percent_of_their_mean_size": 10.0}, "ωB97M-V in C-PCM against ωB97M-V": {"on_each_member's_sign": {"agree": 4, "disagree": 0}, "on_each_pair's_order": {"agree": 6, "disagree": 0}, "mean_difference": 1.25, "mean_absolute_difference_as_percent_of_the_mean_size": 8.4, "mean_absolute_difference_in_changes_between_members_as_percent_of_their_mean_size": 40.1}}}]}